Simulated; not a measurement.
{"material": "P6₃/mmc InSe(0001) on P-31m CdAs₂O₆(10-10)", "family": "junctions of semiconductors and insulators", "design": {"substrate": "CdAs2O6", "film": "InSe", "fit": 1}, "method": "One abrupt interface between two stoichiometric slabs in vacuum, at 0 K, with the film strained to the substrate. Indices are on the axes of each space group's standard setting. Each crystal was relaxed beforehand in r²SCAN+rVV10 in VASP. The learned potential PET-MAD ranked its faces and endings, and with D3 chose the arrangement, and but for magnetic metals and some other magnets set the film's thinning and inner displacements and each slab's far face, which DFT holds as they are. r²SCAN+rVV10 in our DFT code (PAW, 480 eV, dipole correction) relaxed up to 6 Å on each side of the interface, and the same atoms of each slab alone, for up to three pairs of endings. The values are those of the pair with the highest work of separation less the cost of its two cuts, which is the potential's less what the bare slabs gain in DFT. Band edges are those of the unstrained bulk crystals in HSE06, plus any spin–orbit shift from r²SCAN in VASP, lined up by the atoms' potentials in each slab's middle, and followed to the interface along any field there.", "check_against_measurements": {"summary": "The valence offsets were compared with published measurements on 103 pairs, whatever face was measured, and the conduction offsets on 40, many of them derived from measured gaps. They were 0.91 and 0.93 eV off (root mean square). Half of the valence offsets were within 0.38 eV, but 19 missed by over 1 eV, and the worst by 3.9 eV. Sorted afterwards, those with a face that is said to be made neutral by a partly filled plane, or with a warning of a field, did no better than predicting no change, and those with a gap of over 6 eV were about 1.2 eV off. The work and the dipole are unchecked. About a fifth of the library was added after this comparison: most of its magnets, ordered alloys and semimetals, every crystal of over 24 atoms, and those with Pr, Nd or a noble gas.", "properties": {"valence offset": {"bar": "missed, with a mean error in a change of 0.92 eV, against a bar of 0.35 and 1.76 for predicting no change", "least_change_taken_as_resolved": "0.95 eV"}, "conduction offset": {"bar": "missed, with a mean error in a change of 0.70 eV, against a bar of 0.35 and 1.42 for predicting no change", "least_change_taken_as_resolved": "0.95 eV"}}}, "warnings": ["Nothing tests how far the two crystals would react in time, or whether this interface could be grown. Other faces, endings or oxygen contents can give very different values."], "caution": "Some of these results are doubtful; see the notes after them.", "substrate": {"formula": "CdAs2O6", "space_group": "P-31m", "lattice_lengths_A": [4.844, 4.844, 4.877], "face": "(10-10)", "cells_in_the_ending": 1, "outer_planes_before_relaxing": "AsO₂, CdO₂ at 1.6 Å, AsO₂ at 3.1 Å", "on_the_relaxed_bare_face": "each element's outermost atom lies at a depth of 0.0 Å for O, 1.0 Å for As and 2.1 Å for Cd", "hse06_gap_eV": 4.22, "r2scan_rvv10_gap_without_spin_orbit_coupling_eV": 3.05, "spin_orbit_coupling_included": true, "bare_ionisation_energy_eV": 10.61, "bare_electron_affinity_eV": 6.39}, "film": {"formula": "InSe", "space_group": "P6_3/mmc", "lattice_lengths_A": [4.026, 4.026, 16.911], "face": "(0001)", "cells_in_the_ending": 1, "outer_planes_before_relaxing": "Se, In at 1.3 Å", "on_the_relaxed_bare_face": "each element's outermost atom lies at a depth of 0.0 Å for Se and 1.3 Å for In", "note": "The lattice lengths are the unstrained crystal's, and the bare levels the strained film's.", "hse06_gap_eV": 1.12, "r2scan_rvv10_gap_without_spin_orbit_coupling_eV": 0.81, "spin_orbit_coupling_included": true, "bare_ionisation_energy_eV": 5.69, "bare_electron_affinity_eV": 4.57}, "fit": "5 cells of InSe(0001) on 3 of CdAs₂O₆(10-10), with [1-100] along [1-21-3], in 70.9 Å² and 195 atoms; the film is strained by +2.5% and −1.4% in the plane and −0.2% along its normal", "values": {"valence_offset_eV": 4.11, "conduction_offset_eV": 1.01, "work_of_separation_J_per_m2": 0.25, "shortest_distance_across_A": 3.11, "interface_dipole_eV": -0.81, "alignment": "staggered (type II), with the lower conduction edge in CdAs₂O₆ and the higher valence edge in InSe"}, "standard_errors": {"valence_offset_eV": 0.2, "conduction_offset_eV": 0.2, "interface_dipole_eV": 0.2}, "definitions": {"valence_offset_eV": "The film's valence edge less the substrate's.", "conduction_offset_eV": "The film's conduction edge less the substrate's.", "work_of_separation_J_per_m2": "The energy to part the interface into two relaxed slabs, with the film still strained.", "shortest_distance_across_A": "The shortest distance between an atom of the substrate and one of the film.", "interface_dipole_eV": "How far joining raises the film's levels against the substrate's, from where a common vacuum level puts them.", "standard_errors": "Rough allowances for tied endings, a field in a slab, charge in r²SCAN's bands or a semimetal's gap on the k-mesh. They aren't statistical, and leave out the method's own error."}, "search": ["the learned potential PET-MAD, with D3's dispersion, relaxed 32 placings, and has a work of separation of 0.41 J/m² for this one", "CdAs₂O₆ ends, before relaxing and in one cell of its face, in AsO₂, CdO₂ at 1.6 Å, AsO₂ at 3.1 Å", "InSe ends, before relaxing and in one cell of its face, in Se, In at 1.3 Å"], "other_endings": [], "bonding": "shortest distance across 3.11 Å (Se–O, the film's atom first); contacts within 1.17 times their covalent radii and 0.7 Å of both atoms' shortest: none", "structure": {"cell_A": [[4.844, 4.877, 0.0], [-9.688, 4.877, 0.0], [0.0, 0.0, 60.48]], "symbols": "O O As Cd O O As O O O O As Cd O O As O O O O As Cd O O As O O O O As Cd O O As O O O O As Cd O O As O O O O As Cd O O As O O O O As Cd O O As O O O O As Cd O O As O O O O As Cd O O As O O O O As Cd O O As O O O O As Cd O O As O O O O As Cd O O As O O O O As Cd O O As O O O O As Cd O O As O O O O As Cd O O As O O Se In In Se Se In In Se Se In In Se Se In In Se Se In In Se Se In In Se Se In In Se Se In In Se Se In In Se Se In In Se Se In In Se Se In In Se Se In In Se Se In In Se Se In In Se", "substrate_atoms": 135, "positions_from_the_learned_potential_A": [[-1.24, 6.32, 7.45], [-3.59, 8.29, 7.43], [-2.42, 7.31, 8.05], [-0.0, 4.88, 9.05], [-6.57, 3.44, 9.38], [-3.12, 6.31, 9.38], [-2.42, 7.31, 10.79], [-3.93, 8.35, 10.9], [-0.92, 6.28, 10.9], [-3.33, 6.3, 11.98], [-6.36, 3.46, 11.98], [-4.84, 7.31, 12.12], [-2.42, 4.88, 13.52], [-4.24, 8.34, 13.52], [-0.6, 6.29, 13.52], [-0.0, 7.32, 14.92], [-6.36, 3.46, 15.1], [-3.33, 6.29, 15.1], [-0.91, 6.29, 16.14], [-3.93, 8.34, 16.14], [-2.42, 7.32, 16.32], [-0.0, 4.88, 17.72], [-6.66, 3.46, 17.72], [-3.02, 6.29, 17.72], [-2.42, 7.32, 19.12], [-3.93, 8.34, 19.3], [-0.91, 6.29, 19.3], [-3.33, 6.29, 20.34], [-6.36, 3.46, 20.34], [-4.84, 7.32, 20.52], [-2.42, 4.88, 21.91], [-4.24, 8.34, 21.91], [-0.6, 6.29, 21.91], [-0.0, 7.31, 23.29], [-6.35, 3.46, 23.51], [-3.34, 6.29, 23.46], [-0.92, 6.25, 24.49], [-3.93, 8.3, 24.58], [-2.42, 7.27, 24.68], [-4.89, 4.84, 26.04], [-6.56, 3.31, 26.13], [-3.05, 6.19, 26.05], [-2.2, 7.0, 27.42], [-3.17, 7.77, 28.46], [-0.95, 5.97, 27.79], [-6.09, 6.32, 7.45], [1.26, 3.41, 7.43], [-7.26, 7.31, 8.05], [-4.85, 4.88, 9.05], [3.12, 3.44, 9.38], [-7.97, 6.31, 9.38], [-7.27, 7.31, 10.79], [0.92, 3.47, 10.9], [-5.76, 6.28, 10.9], [-8.17, 6.3, 11.98], [3.33, 3.46, 11.98], [-0.0, 2.44, 12.12], [-7.27, 4.88, 13.52], [0.6, 3.46, 13.52], [-5.45, 6.29, 13.52], [-4.84, 7.32, 14.92], [3.33, 3.46, 15.1], [-8.18, 6.29, 15.1], [-5.75, 6.29, 16.14], [0.91, 3.46, 16.14], [-7.27, 7.32, 16.32], [-4.84, 4.88, 17.72], [3.02, 3.46, 17.72], [-7.87, 6.29, 17.72], [2.42, 2.44, 19.12], [0.91, 3.46, 19.3], [-5.75, 6.29, 19.3], [-8.18, 6.29, 20.34], [3.33, 3.46, 20.34], [0.0, 2.44, 20.52], [-7.27, 4.88, 21.91], [0.6, 3.46, 21.91], [-5.45, 6.29, 21.91], [-4.85, 7.31, 23.29], [3.33, 3.46, 23.51], [-8.18, 6.29, 23.47], [-5.76, 6.25, 24.49], [0.92, 3.43, 24.59], [-7.26, 7.28, 24.69], [4.82, 4.86, 26.08], [3.16, 3.31, 26.13], [-7.89, 6.21, 26.09], [-6.97, 7.0, 27.43], [1.84, 2.91, 28.54], [-5.73, 5.96, 27.75], [-1.24, 1.44, 7.45], [-3.59, 3.41, 7.43], [-2.42, 2.43, 8.05], [4.84, 4.88, 9.05], [-1.72, 3.44, 9.38], [1.72, 6.31, 9.38], [-2.42, 2.44, 10.79], [-3.93, 3.47, 10.9], [-0.92, 1.4, 10.9], [1.51, 6.3, 11.98], [-1.51, 3.46, 11.98], [-0.0, 7.31, 12.12], [2.42, 4.88, 13.52], [-4.24, 3.46, 13.52], [-0.6, 1.42, 13.52], [-0.0, 2.44, 14.92], [-1.51, 3.46, 15.1], [1.51, 6.29, 15.1], [-0.91, 1.42, 16.14], [-3.93, 3.46, 16.14], [-2.42, 2.44, 16.32], [4.84, 4.88, 17.72], [-1.82, 3.46, 17.72], [1.82, 6.29, 17.72], [-2.42, 2.44, 19.12], [-3.93, 3.46, 19.3], [-0.91, 1.42, 19.3], [1.51, 6.29, 20.34], [-1.51, 3.46, 20.34], [-4.84, 2.44, 20.52], [2.42, 4.88, 21.91], [-4.24, 3.46, 21.91], [-0.6, 1.42, 21.91], [-0.0, 2.43, 23.3], [-1.51, 3.46, 23.52], [1.51, 6.29, 23.46], [-0.91, 1.37, 24.5], [-3.93, 3.41, 24.59], [-2.42, 2.38, 24.69], [-0.09, 4.85, 26.07], [-1.75, 3.29, 26.16], [1.79, 6.15, 26.05], [-2.22, 2.08, 27.43], [-3.22, 2.77, 28.49], [-0.91, 1.11, 27.78], [-4.95, 7.1, 53.05], [2.5, 2.9, 51.79], [2.49, 2.9, 48.99], [-4.95, 7.1, 47.74], [2.51, 2.91, 44.61], [-4.94, 7.11, 43.35], [-4.94, 7.1, 40.56], [2.5, 2.9, 39.3], [-4.95, 7.09, 36.17], [2.49, 2.89, 34.89], [2.47, 2.87, 32.08], [-4.97, 7.07, 30.9], [1.84, 5.15, 53.05], [-0.41, 5.82, 51.79], [-0.41, 5.83, 48.99], [1.83, 5.15, 47.74], [-0.4, 5.84, 44.61], [1.84, 5.16, 43.35], [1.84, 5.15, 40.56], [-0.4, 5.83, 39.3], [1.83, 5.14, 36.17], [-0.4, 5.82, 34.91], [-0.38, 5.83, 32.12], [1.83, 5.13, 30.88], [0.87, 1.24, 53.05], [-1.37, 1.92, 51.79], [-1.38, 1.93, 48.99], [0.86, 1.25, 47.74], [-1.37, 1.94, 44.61], [0.87, 1.26, 43.35], [0.87, 1.25, 40.56], [-1.37, 1.92, 39.3], [0.86, 1.23, 36.17], [-1.38, 1.91, 34.91], [-1.39, 1.9, 32.11], [0.84, 1.19, 30.91], [-5.92, 3.2, 53.05], [-3.31, 8.75, 51.79], [-3.32, 8.75, 48.99], [-5.92, 3.2, 47.74], [-3.31, 8.76, 44.61], [-5.91, 3.21, 43.35], [-5.91, 3.2, 40.56], [-3.31, 8.75, 39.3], [-5.92, 3.19, 36.17], [-3.32, 8.74, 34.9], [-3.32, 8.71, 32.1], [-5.9, 3.19, 30.9], [-2.04, 4.17, 53.05], [-4.28, 4.85, 51.79], [-4.29, 4.85, 48.99], [-2.05, 4.18, 47.74], [-4.28, 4.86, 44.61], [-2.03, 4.19, 43.35], [-2.04, 4.17, 40.56], [-4.28, 4.85, 39.3], [-2.04, 4.16, 36.17], [-4.28, 4.84, 34.91], [-4.27, 4.84, 32.12], [-2.01, 4.19, 30.92]], "relaxed_positions_A": [[-1.24, 6.32, 7.45], [-3.59, 8.29, 7.43], [-2.42, 7.31, 8.05], [-0.0, 4.88, 9.05], [-6.57, 3.44, 9.38], [-3.12, 6.31, 9.38], [-2.42, 7.31, 10.79], [-3.93, 8.35, 10.9], [-0.92, 6.28, 10.9], [-3.33, 6.3, 11.98], [-6.36, 3.46, 11.98], [-4.84, 7.31, 12.12], [-2.42, 4.88, 13.52], [-4.24, 8.34, 13.52], [-0.6, 6.29, 13.52], [0.0, 7.32, 14.92], [-6.36, 3.46, 15.1], [-3.33, 6.29, 15.1], [-0.91, 6.29, 16.14], [-3.93, 8.34, 16.14], [-2.42, 7.32, 16.32], [0.0, 4.88, 17.72], [-6.66, 3.46, 17.72], [-3.02, 6.29, 17.72], [-2.42, 7.32, 19.12], [-3.93, 8.34, 19.3], [-0.91, 6.29, 19.3], [-3.33, 6.29, 20.34], [-6.36, 3.46, 20.34], [-4.84, 7.32, 20.52], [-2.42, 4.88, 21.91], [-4.24, 8.34, 21.91], [-0.6, 6.29, 21.91], [0.01, 7.3, 23.3], [-6.34, 3.45, 23.47], [-3.34, 6.29, 23.44], [-0.93, 6.25, 24.49], [-3.92, 8.33, 24.54], [-2.43, 7.3, 24.63], [-4.86, 4.85, 26.12], [-6.56, 3.36, 26.05], [-3.09, 6.25, 26.02], [-2.39, 7.22, 27.37], [-3.54, 8.2, 28.03], [-1.22, 6.2, 27.93], [-6.09, 6.32, 7.45], [1.26, 3.41, 7.43], [-7.26, 7.31, 8.05], [-4.85, 4.88, 9.05], [3.12, 3.44, 9.38], [-7.97, 6.31, 9.38], [-7.27, 7.31, 10.79], [0.92, 3.47, 10.9], [-5.76, 6.28, 10.9], [-8.17, 6.3, 11.98], [3.33, 3.46, 11.98], [-0.0, 2.44, 12.12], [-7.27, 4.88, 13.52], [0.6, 3.46, 13.52], [-5.45, 6.29, 13.52], [-4.84, 7.32, 14.92], [3.33, 3.46, 15.1], [-8.18, 6.29, 15.1], [-5.75, 6.29, 16.14], [0.91, 3.46, 16.14], [-7.27, 7.32, 16.32], [-4.84, 4.88, 17.72], [3.02, 3.46, 17.72], [-7.87, 6.29, 17.72], [2.42, 2.44, 19.12], [0.91, 3.46, 19.3], [-5.75, 6.29, 19.3], [-8.18, 6.29, 20.34], [3.33, 3.46, 20.34], [0.0, 2.44, 20.52], [-7.27, 4.88, 21.91], [0.6, 3.46, 21.91], [-5.45, 6.29, 21.91], [-4.86, 7.32, 23.31], [3.32, 3.46, 23.49], [-8.17, 6.3, 23.47], [-5.76, 6.26, 24.49], [0.91, 3.45, 24.59], [-7.27, 7.3, 24.7], [4.93, 4.76, 26.41], [3.17, 3.32, 26.13], [-7.9, 6.23, 26.09], [-7.02, 7.05, 27.44], [1.71, 3.01, 28.44], [-5.79, 5.99, 27.79], [-1.24, 1.44, 7.45], [-3.59, 3.41, 7.43], [-2.42, 2.43, 8.05], [4.84, 4.88, 9.05], [-1.72, 3.44, 9.38], [1.72, 6.31, 9.38], [-2.42, 2.44, 10.79], [-3.93, 3.47, 10.9], [-0.92, 1.4, 10.9], [1.51, 6.3, 11.98], [-1.51, 3.46, 11.98], [-0.0, 7.31, 12.12], [2.42, 4.88, 13.52], [-4.24, 3.46, 13.52], [-0.6, 1.42, 13.52], [0.0, 2.44, 14.92], [-1.51, 3.46, 15.1], [1.51, 6.29, 15.1], [-0.91, 1.42, 16.14], [-3.93, 3.46, 16.14], [-2.42, 2.44, 16.32], [4.84, 4.88, 17.72], [-1.82, 3.46, 17.72], [1.82, 6.29, 17.72], [-2.42, 2.44, 19.12], [-3.93, 3.46, 19.3], [-0.91, 1.42, 19.3], [1.51, 6.29, 20.34], [-1.51, 3.46, 20.34], [-4.84, 2.44, 20.52], [2.42, 4.88, 21.91], [-4.24, 3.46, 21.91], [-0.6, 1.42, 21.91], [0.0, 2.43, 23.32], [-1.51, 3.45, 23.51], [1.51, 6.28, 23.46], [-0.9, 1.37, 24.53], [-3.92, 3.41, 24.58], [-2.4, 2.37, 24.69], [-0.17, 4.95, 26.21], [-1.75, 3.32, 26.15], [1.76, 6.17, 26.05], [-2.3, 2.15, 27.45], [-3.43, 2.91, 28.32], [-1.01, 1.21, 27.88], [-4.94, 7.12, 52.97], [2.51, 2.92, 51.72], [2.5, 2.92, 48.92], [-4.94, 7.12, 47.67], [2.51, 2.93, 44.54], [-4.93, 7.13, 43.28], [-4.94, 7.12, 40.48], [2.51, 2.92, 39.23], [-4.94, 7.11, 36.1], [2.5, 2.91, 34.84], [2.47, 2.91, 32.04], [-4.95, 7.11, 30.84], [1.84, 5.17, 52.97], [-0.4, 5.84, 51.72], [-0.4, 5.85, 48.92], [1.84, 5.17, 47.67], [-0.39, 5.86, 44.54], [1.85, 5.18, 43.28], [1.85, 5.17, 40.48], [-0.4, 5.85, 39.23], [1.84, 5.16, 36.1], [-0.4, 5.84, 34.85], [-0.39, 5.86, 32.06], [1.83, 5.17, 30.8], [0.87, 1.26, 52.97], [-1.37, 1.94, 51.72], [-1.37, 1.95, 48.92], [0.87, 1.27, 47.67], [-1.36, 1.96, 44.54], [0.88, 1.28, 43.28], [0.88, 1.27, 40.48], [-1.36, 1.94, 39.23], [0.87, 1.25, 36.1], [-1.37, 1.93, 34.85], [-1.38, 1.93, 32.06], [0.85, 1.21, 30.83], [-5.91, 3.22, 52.97], [-3.3, 8.77, 51.72], [-3.31, 8.77, 48.92], [-5.91, 3.22, 47.67], [-3.3, 8.78, 44.54], [-5.9, 3.23, 43.28], [-5.9, 3.22, 40.48], [-3.3, 8.77, 39.23], [-5.91, 3.21, 36.1], [-3.31, 8.76, 34.86], [-3.31, 8.75, 32.08], [-5.92, 3.22, 30.8], [-2.03, 4.19, 52.97], [-4.27, 4.87, 51.72], [-4.28, 4.87, 48.92], [-2.04, 4.2, 47.67], [-4.27, 4.88, 44.54], [-2.03, 4.21, 43.28], [-2.03, 4.19, 40.48], [-4.27, 4.87, 39.23], [-2.04, 4.18, 36.1], [-4.28, 4.86, 34.85], [-4.27, 4.85, 32.05], [-2.01, 4.2, 30.83]], "largest_force_eV_per_A": 0.056}, "notes_on_the_results": {"warnings": ["The slab of CdAs₂O₆ carries a field, by which its levels are put 0.15 eV lower at the interface than in its middle. The values are less sure for that.", "In r²SCAN's narrower gaps the two crystals' bands overlap, so charge that passes between them may make the offsets too small.", "Alone, the slab of CdAs₂O₆ has rearranged, moving an atom of O by 1.3 Å. Its bare levels are that slab's, and the work is measured against it."]}, "run_times": ["structure search with the learned potential PET-MAD and D3 (195 atoms): 701 s on 16 vCPUs (AMD EPYC).", "r²SCAN+rVV10 potentials and edges of a bulk crystal in our DFT code, 2 runs (8 to 9 atoms): 6 to 8 s each on 16 vCPUs (AMD EPYC, Intel Xeon).", "HSE06 band edges of a bulk crystal in our DFT code, 2 runs (8 to 9 atoms): 12 to 14 s each on 16 vCPUs (AMD EPYC, Intel Xeon).", "r²SCAN+rVV10 relaxation of a slab in our DFT code, 3 runs (60 to 195 atoms): 52 to 2,032 s each on 16 vCPUs (AMD EPYC).", "r²SCAN+rVV10 single point of a slab in our DFT code, 3 runs (60 to 195 atoms): 55 to 225 s each on 16 vCPUs (AMD EPYC, Intel Xeon)."]}